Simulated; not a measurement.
{"series": "Adsorption of OHx on amorphous InGaZnO₄ with 6.9 OH per nm²", "what_changes": "the number of H", "about": "These values are gathered from the members' own records, and the series may have further members that aren't given here. A pair of members is compared in the methods that have both. The methods disagree on it if two put it in opposite orders, each by more than any stated margin, and it's otherwise too close to tell if one is within that margin. Signs are counted likewise. A percentage is null where the mean size is within the margin. Agreement between methods doesn't show that they're right.", "quantities": [{"quantity": "adsorption energy, in eV", "methods_and_checks": ["Plane-wave PAW DFT, with one adsorbate in a periodic slab's cell. A learned potential proposed the poses, r²SCAN+rVV10 relaxed the best, and the other functionals took its lowest structure, which they relaxed again on metals and left as it was elsewhere, so another form may be lower in them. Each value is for the lowest structure found in which the adsorbate stays whole, counted from the clean slab and the free adsorbate, and is negative for binding. A member that reacted in every start, or in effect in its lowest structure, is missing. Reactions weren't searched for and no barrier was calculated, so a member with no remark on a lower product may be only metastable too. Members can also differ in their cell, as each one's coverage shows, and unlike surfaces in their slab's thickness and in how fully they're ended."], "members": [{"member": "O", "note": "0.9 per nm²; O bonded to the surface's Ga at 1.87 Å, with 1 Ga–O bond of the slab opened; counted from a metastable form of the clean slab; its class is unchecked against measurements", "r²SCAN+rVV10": -2.28, "rev-vdW-DF2": -2.62, "RPBE-D3": -2.32, "HSE06-D3": -2.09, "ωB97M-V": -2.21}, {"member": "OH", "note": "0.9 per nm²; O bonded to the surface's Ga at 1.91 Å; counted from a metastable form of the clean slab; its class is unchecked against measurements", "r²SCAN+rVV10": -1.59, "rev-vdW-DF2": -1.61, "RPBE-D3": -1.13, "HSE06-D3": -1.0, "ωB97M-V": -0.95}, {"member": "H2O", "note": "0.9 per nm²; O bonded to the surface's Ga at 2.19 Å, hydrogen-bonded, reaching below the outermost atoms; counted from a metastable form of the clean slab; its class is unchecked against measurements", "r²SCAN+rVV10": -1.09, "rev-vdW-DF2": -0.89, "RPBE-D3": -0.73, "HSE06-D3": -0.95, "ωB97M-V": -0.98}], "agreement": {"margin": 0.05, "all methods": {"on_each_member's_sign": {"agree": 3, "disagree": 0}, "on_each_pair's_order": {"agree": 2, "disagree": 0, "too_close_to_tell": 1}}, "rev-vdW-DF2 against r²SCAN+rVV10": {"on_each_member's_sign": {"agree": 3, "disagree": 0}, "on_each_pair's_order": {"agree": 3, "disagree": 0}, "mean_difference": -0.0533, "mean_absolute_difference_as_percent_of_the_mean_size": 11.3, "mean_absolute_difference_in_changes_between_members_as_percent_of_their_mean_size": 45.4}, "RPBE-D3 against r²SCAN+rVV10": {"on_each_member's_sign": {"agree": 3, "disagree": 0}, "on_each_pair's_order": {"agree": 3, "disagree": 0}, "mean_difference": 0.26, "mean_absolute_difference_as_percent_of_the_mean_size": 17.3, "mean_absolute_difference_in_changes_between_members_as_percent_of_their_mean_size": 42.0}, "HSE06-D3 against r²SCAN+rVV10": {"on_each_member's_sign": {"agree": 3, "disagree": 0}, "on_each_pair's_order": {"agree": 2, "disagree": 0, "too_close_to_tell": 1}, "mean_difference": 0.307, "mean_absolute_difference_as_percent_of_the_mean_size": 18.5, "mean_absolute_difference_in_changes_between_members_as_percent_of_their_mean_size": 37.8}, "ωB97M-V against r²SCAN+rVV10": {"on_each_member's_sign": {"agree": 3, "disagree": 0}, "on_each_pair's_order": {"agree": 2, "disagree": 0, "too_close_to_tell": 1}, "mean_difference": 0.273, "mean_absolute_difference_as_percent_of_the_mean_size": 16.5, "mean_absolute_difference_in_changes_between_members_as_percent_of_their_mean_size": 47.9}}}]}